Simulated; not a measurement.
{"subject": "a clean grain boundary", "material": "MoP (WC type)", "boundary": "(41-53) twin boundary", "method": "Plane-wave PAW DFT in our DFT code, at 0 K, without vibrations or spin–orbit coupling. The cell is a periodic bicrystal of 100 atoms, with two equivalent boundaries about 14 Å apart. r²SCAN relaxed its atoms (to 0.01 eV/Å, from a shaken start in place of the program's test for saddles) and its third vector, with the other two held at r²SCAN's bulk lattice. The boundary's energy is the bicrystal's excess over the perfect crystal, on the same k-points in the plane. The work of separation is the energy to part one boundary into two faces in the same repeat, so it has no plastic work and no larger reconstruction. The faces are as the cut leaves them, and may keep part of the boundary. r²SCAN relaxed the faces on a coarser mesh, and their energy is on the bicrystal's. The values in PBEsol and RPBE are single points on r²SCAN's structures, scaled evenly to each method's own bulk volume. The bicrystal's mesh has 60 k-points, a Gaussian smearing of 0.15 eV is extrapolated to none, and the smooth cutoff's middle is 450 eV in r²SCAN, 450 eV in PBEsol and 450 eV in RPBE. The search for lower electronic states was on for these energies.", "search": "Potentials only proposed the structures. 1,162 trials, many with annealing, varied the grains' slide and the boundary's number of atoms, in repeats of up to 2 coincidence cells, at the crystal's own composition. Most ran on the learned potential NEP89, and the learned potential PET-MAD ranked the best. The first two searches, which were independent, ended on the same energy. r²SCAN relaxed 5 candidates, and this is the lowest that ended soundly, or the simplest within 0.003 J/m² plus 0.7% of it. The cut is the weakest that the potential found among 80 flat and wavy ones.", "lab_check": "Our energies of conducting compounds' boundaries have no lab check, as we found no usable measurement.", "our_tests": "These are of samples from all our crystals. Of 62 boundaries searched again, about three times as long and from other seeds, 4 fell by 3 to 5% in energy and no other by over 1%. In 30, grains 1.7 times as thick changed the energy by 1.3% on average (at most 6.5%), and the excess volume by 0.03 Å (10% of its mean). Relaxing 13 again, with no symmetry and the program's own tolerances and test for saddles, left 12 within 0.5%, while one grain of the other transformed. On six, VASP's r²SCAN was within 3% of our DFT code's in the work of separation, and in the energy within 4%, or 0.003 J/m² for a twin of 0.02.", "doubts": ["Its work of separation is an upper bound, as a larger repeat or a further search may find a weaker cut."], "geometry": {"relation": "The upper grain is the lower one turned by 180° about the boundary's normal.", "disorientation_deg": 63, "lower_grain's_directions": {"x": "[1-10-1]"}, "r²SCAN_lattice_constants_A": [3.235, 3.235, 3.181], "in_series": ["twins by 180° about the boundary's normal"]}, "boundary_energy_J_m2": {"r²SCAN": 1.928, "PBEsol": 1.958, "RPBE": 1.741}, "work_of_separation_J_m2": {"r²SCAN": 2.68, "PBEsol": 3.05, "RPBE": 2.17}, "agreement": "The methods agree on the sign of the boundary's energy, and span 11% of r²SCAN's value. The methods agree on the sign of the work of separation, and span 33% of r²SCAN's value.", "r²SCAN_plain_faces": {"about": "r²SCAN relaxed the perfect crystal's slab, 14 Å thick or more and in its smallest repeat, at the flat cut on this plane that the potential found weakest. Where the grains' planes differ, it's the mean of their two slabs. The work to those faces is the work of that cleaving less the boundary's energy.", "work_of_cleaving_the_perfect_crystal_J_m2": 4.61, "work_of_separation_to_those_faces_J_m2": 2.68}, "r²SCAN_form": {"about": "A bond joins unlike atoms within 3.07 Å, so any between like atoms go uncounted. An atom is disturbed if its nearest shells, of twelve or more atoms, lie, as a root mean square, over a tenth of the shortest bond from their places in either grain. A hole's radius is the distance from its middle to the nearest nucleus. Counts are for one boundary.", "excess_volume_A3_per_A2": 0.31, "repeat_in_coincidence_cells": 1, "repeat's_area_A2": 54.4, "the_boundary's_plane_is": "no mirror or glide plane", "disturbed_atoms_per_nm2": 34.9, "net_bonds_missing_per_nm2": 9.2, "bonds_cut_in_separation_per_nm2": 16.5, "shortest_distances_A": {"bicrystal": {"Mo–Mo": 2.82, "Mo–P": 2.36, "P–P": 2.22}, "bulk": {"Mo–Mo": 3.18, "Mo–P": 2.45, "P–P": 3.18}}, "roomiest_hole's_radius_A": {"bicrystal": 2.29, "bulk": 2.03}}, "r²SCAN_sites": {"about": "The 12 most disturbed of the boundary's unlike sites, and then the bulk's.", "columns": ["element", "height_over_the_boundary_A", "in_each_repeat", "bonds", "shortest_bond_A", "mean_bond_A", "voronoi_volume_A3", "bader_charge_e"], "rows": [["P", 0.03, 1, 5, 2.42, 2.57, 17.1, -0.79], ["P", 0.25, 1, 5, 2.36, 2.39, 14.5, -0.69], ["Mo", -0.61, 1, 4, 2.38, 2.43, 16.1, 0.68], ["P", 1.09, 1, 4, 2.38, 2.45, 16.1, -0.62], ["Mo", 0.44, 1, 6, 2.39, 2.55, 14.7, 0.71], ["P", -0.7, 1, 5, 2.38, 2.53, 15.4, -0.65], ["Mo", 1.45, 1, 5, 2.38, 2.4, 15.3, 0.77], ["Mo", -1.1, 1, 5, 2.36, 2.4, 15.4, 0.74], ["Mo", 0.81, 1, 6, 2.38, 2.57, 16.0, 0.81], ["Mo", -1.68, 1, 6, 2.38, 2.43, 14.3, 0.81], ["P", -1.4, 1, 6, 2.41, 2.47, 14.1, -0.74], ["P", 1.63, 1, 6, 2.38, 2.46, 15.3, -0.83], ["Mo", "bulk", null, 6, 2.45, 2.45, 14.4, 0.81], ["P", "bulk", null, 6, 2.45, 2.45, 14.4, -0.81]]}, "r²SCAN_other_forms": [{"repeat_in_coincidence_cells": 1, "boundary_energy_J_m2": 2.023, "excess_volume_A3_per_A2": 0.32}, {"repeat_in_coincidence_cells": 2, "boundary_energy_J_m2": 2.041, "excess_volume_A3_per_A2": 0.3}], "r²SCAN_structure": {"about": "The relaxed bicrystal, in Cartesian Å. One boundary lies at z = 13.55, and the other at about 0.", "cell": [[6.444, 0.0, 0.0], [0.705, 8.449, 0.0], [0.0, 0.0, 27.104]], "atoms": ["P 2.56 4.81 0.03", "P 4.87 2.55 0.25", "Mo 2.47 2.03 0.44", "Mo 6.65 4.02 0.81", "P 6.33 6.38 1.09", "Mo 3.98 6.16 1.45", "P 3.27 0.09 1.63", "Mo 1.55 8.16 1.88", "P 0.86 2.15 2.20", "Mo 4.88 1.80 2.51", "P 4.85 4.23 2.66", "Mo 2.44 3.79 2.96", "P 2.39 6.26 3.23", "Mo 6.45 5.87 3.48", "P 6.39 8.30 3.75", "Mo 3.98 7.95 4.03", "P 3.25 1.95 4.31", "Mo 0.84 1.53 4.55", "P 0.85 3.98 4.81", "Mo 4.87 3.61 5.07", "P 4.84 6.04 5.34", "Mo 2.43 5.67 5.62", "P 2.39 8.10 5.88", "Mo 6.43 7.73 6.13", "P 5.70 1.72 6.42", "Mo 3.28 1.35 6.68", "P 3.28 3.78 6.93", "Mo 0.87 3.41 7.20", "P 0.84 5.84 7.47", "Mo 4.87 5.46 7.72", "P 4.84 7.91 7.99", "Mo 2.42 7.54 8.26", "P 1.69 1.53 8.54", "Mo 5.73 1.16 8.80", "P 5.72 3.59 9.08", "Mo 3.29 3.21 9.32", "P 3.27 5.63 9.52", "Mo 0.87 5.25 9.85", "P 0.81 7.70 10.10", "Mo 4.86 7.32 10.34", "P 4.12 1.33 10.66", "Mo 1.70 0.92 10.90", "P 1.73 3.35 11.27", "Mo 5.79 3.00 11.50", "P 5.73 5.41 11.78", "Mo 3.36 5.01 11.87", "P 3.23 7.45 12.15", "Mo 0.78 7.12 12.46", "P 6.47 1.02 12.85", "Mo 4.13 0.62 12.94", "P 4.59 3.63 13.58", "P 2.28 5.90 13.80", "Mo 4.68 6.41 13.99", "Mo 0.50 4.43 14.36", "P 0.82 2.06 14.64", "Mo 3.16 2.29 15.00", "P 3.88 8.36 15.18", "Mo 5.60 0.29 15.43", "P 6.29 6.30 15.75", "Mo 2.27 6.65 16.06", "P 2.30 4.22 16.21", "Mo 4.71 4.66 16.51", "P 4.76 2.19 16.78", "Mo 0.70 2.58 17.04", "P 0.76 0.15 17.30", "Mo 3.17 0.50 17.58", "P 3.90 6.50 17.87", "Mo 6.30 6.91 18.10", "P 6.29 4.47 18.36", "Mo 2.27 4.84 18.62", "P 2.31 2.41 18.89", "Mo 4.71 2.78 19.17", "P 4.75 0.34 19.44", "Mo 0.72 0.72 19.69", "P 1.45 6.73 19.97", "Mo 3.86 7.10 20.23", "P 3.87 4.67 20.48", "Mo 6.28 5.04 20.76", "P 6.31 2.61 21.03", "Mo 2.27 2.99 21.27", "P 2.31 0.54 21.54", "Mo 4.73 0.91 21.81", "P 5.46 6.92 22.09", "Mo 1.42 7.29 22.36", "P 1.43 4.86 22.63", "Mo 3.86 5.24 22.88", "P 3.88 2.81 23.08", "Mo 6.28 3.20 23.41", "P 6.33 0.75 23.65", "Mo 2.29 1.13 23.89", "P 3.03 7.12 24.21", "Mo 5.45 7.53 24.45", "P 5.42 5.10 24.82", "Mo 1.36 5.45 25.05", "P 1.42 3.04 25.33", "Mo 3.79 3.44 25.42", "P 3.92 1.00 25.71", "Mo 6.37 1.32 26.01", "P 0.68 7.43 26.40", "Mo 3.02 7.83 26.49"]}, "notes_on_the_results": {"doubts": ["In r²SCAN, PBEsol and RPBE the cleaved cell is spin-polarised."]}, "run_times": ["search for the boundary's low forms, on the learned potential NEP89 (in LAMMPS) and the learned potential PET-MAD, 2 runs: 892 to 975 s each on 16 vCPUs (AMD EPYC, Intel Xeon).", "r²SCAN relaxation of the bulk, in our DFT code (2 atoms): 25 s on 16 vCPUs (AMD EPYC).", "r²SCAN relaxation of one form of the boundary, with single points of it and of the perfect crystal, in our DFT code, 4 runs (92 to 100 atoms): 420 to 1,314 s each on 16 vCPUs (AMD EPYC, Intel Xeon).", "r²SCAN relaxation of one form of the boundary, with single points of it and of the perfect crystal, in our DFT code (192 atoms): 1,040 s on 32 vCPUs (Intel Xeon).", "r²SCAN single points of the bicrystal and the perfect crystal, in our DFT code, 3 runs (92 to 192 atoms): 42 to 115 s each on one H100.", "search for the weakest cut, on the learned potential PET-MAD (100 atoms): 98 s on 16 vCPUs (AMD EPYC).", "r²SCAN relaxation and single point of the cleaved cell, in our DFT code, 2 runs (54 to 100 atoms): 80 to 175 s each on one H100.", "PBEsol relaxation of the bulk, in our DFT code (2 atoms): 21 s on 16 vCPUs (AMD EPYC).", "PBEsol single points of the bicrystal and the perfect crystal, in our DFT code (100 atoms): 25 s on one H100.", "PBEsol single point of the cleaved cell, in our DFT code (100 atoms): 37 s on one H100.", "RPBE relaxation of the bulk, in our DFT code (2 atoms): 25 s on 16 vCPUs (AMD EPYC).", "RPBE single points of the bicrystal and the perfect crystal, in our DFT code (100 atoms): 26 s on one H100.", "RPBE single point of the cleaved cell, in our DFT code (100 atoms): 38 s on one H100.", "search for the perfect crystal's weakest flat cut, on the learned potential PET-MAD (54 atoms): 39 s on 8 vCPUs (AMD EPYC)."]}